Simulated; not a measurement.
{"formula": "Ba5B4TeO14", "space_group": "P4/mnc", "property": "Bader charges", "method": {"name": "r²SCAN, with Bader's analysis of the density", "program": "our DFT code", "known_error": "In our tests on over 100 crystals, our DFT code's and VASP's mean charges of an element differed by 0.01 e in the median, and by about 0.3 e at most, in perchlorates, where our DFT code's match a calculation with all the electrons."}, "notes": ["Sites are numbered by element in the order of the structure's list, and are given only where an element's atoms differ by 0.05 e or more.", "A Bader charge is not an oxidation state: in a salt it's usually smaller, and in an alloy it also counts how the atoms share the space.", "Our own script averages the atoms' charges, and gives any maximum of the density on a bond between two like atoms of a non-metal or metalloid to those atoms.", "The values leave out spin–orbit coupling.", "The remaining notes are on the crystal's structure and ground state.", "The gap in r²SCAN is typically 20 to 30% too narrow, by our tests."], "values": {"mean_charges_e": {"Ba": 1.64, "B": 2.4, "Te": 3.4, "O": -1.51}, "charges_of_unlike_sites_e": {"O1": -1.28, "O2": -1.46, "O3": -1.6}, "mean_basin_volumes_Å3": {"Ba": 23.5, "B": 1.6, "Te": 8.6, "O": 15.1}}, "structure": {"cell": {"a": 7.951, "c": 10.875}, "sites": [["Ba", "2a", 0, 0, 0], ["Ba", "8g", 0.1645, 0.6645, 0.25], ["B", "8h", 0.1494, 0.3721, 0], ["Te", "2b", 0, 0, 0.5], ["O", "4e", 0, 0, 0.3263], ["O", "8h", 0.2525, 0.5219, 0], ["O", "16i", 0.103, 0.3069, 0.1098]], "relaxed_in": "r²SCAN", "starting_structure": "a guess, made by putting other elements into another crystal's structure, and relaxing or resizing it with learned potentials"}, "ground_state": {"method": "r²SCAN", "program": "our DFT code", "energy_above_hull_meV_per_atom": 0, "magnetic_order": "none"}, "run_times": {"this_property": ["Our DFT code, r²SCAN single point with Bader charges (48 atoms, 64 k-points): 30 s on 16 vCPUs (AMD EPYC)."]}}